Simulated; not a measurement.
{"formula": "Sr2Ni3P3", "space_group": "Immm", "property": "Bader charges", "method": {"name": "r²SCAN, with Bader's analysis of the density", "program": "our DFT code", "known_error": "In our tests on over 100 crystals, our DFT code's and VASP's mean charges of an element differed by 0.01 e in the median, and by about 0.3 e at most, in perchlorates, where our DFT code's match a calculation with all the electrons."}, "notes": ["Sites are numbered by element in the order of the structure's list, and are given only where an element's atoms differ by 0.05 e or more.", "A Bader charge is not an oxidation state: in a salt it's usually smaller, and in an alloy it also counts how the atoms share the space.", "Our own script averages the atoms' charges, and gives any maximum of the density on a bond between two like atoms of a non-metal or metalloid to those atoms.", "Electrons between the atoms, as in an electride, count as an atom's unless the density has a maximum there."], "structure": {"cell": {"a": 3.957, "b": 4.103, "c": 33.357}, "sites": [["Sr", "4i", 0, 0, 0.1763], ["Sr", "4j", 0.5, 0, 0.0714], ["Ni", "2a", 0, 0, 0], ["Ni", "2c", 0.5, 0.5, 0], ["Ni", "4j", 0.5, 0, 0.2505], ["Ni", "4j", 0.5, 0, 0.392], ["P", "4i", 0, 0, 0.2825], ["P", "4i", 0, 0, 0.3617], ["P", "4j", 0.5, 0, 0.4612]], "relaxed_in": "r²SCAN", "starting_structure": "a guess, made by putting other elements into another crystal's structure, and relaxing or resizing it with learned potentials"}, "values": {"mean_charges_e": {"Sr": 1.37, "Ni": -0.05, "P": -0.86}, "charges_of_unlike_sites_e": {"Ni1": 0.04, "Ni2": 0.03, "Ni3": 0.06, "Ni4": -0.24, "P1": -0.7, "P2": -1.04, "P3": -0.84}, "mean_basin_volumes_Å3": {"Sr": 16.6, "Ni": 14.1, "P": 20.0}}, "ground_state": {"method": "r²SCAN", "program": "our DFT code", "energy_above_hull_meV_per_atom": 93, "magnetic_order": "none"}, "run_times": {"this_property": ["Our DFT code, r²SCAN single point with Bader charges (16 atoms, 324 k-points): 30 s on 16 vCPUs (AMD EPYC)."]}}